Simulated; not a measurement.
{"material": "P6₃/mmc Zr(0001) on R-3m Sr₃V₂O₈(0001)", "family": "metals on semiconductors and insulators", "design": {"substrate": "Sr3V2O8", "film": "Zr", "fit": 1}, "method": "One abrupt interface between two stoichiometric slabs in vacuum, at 0 K, with the film strained to the substrate. Indices are on the axes of each space group's standard setting. Each crystal was relaxed beforehand in r²SCAN+rVV10 in VASP. The learned potential PET-MAD ranked its faces and endings, and with D3 chose the arrangement, and but for magnetic metals and some other magnets set the film's thinning and inner displacements and each slab's far face, which DFT holds as they are. r²SCAN+rVV10 in our DFT code (PAW, 480 eV, dipole correction) relaxed up to 6 Å on each side of the interface, and the same atoms of each slab alone, for up to three pairs of endings. The values are those of the pair with the highest work of separation less the cost of its two cuts, which is the potential's less what the bare slabs gain in DFT. Band edges are those of the unstrained bulk crystals in HSE06, plus any spin–orbit shift from r²SCAN in VASP, lined up by the atoms' potentials in each slab's middle, and followed to the interface along any field there.", "check_against_measurements": {"summary": "The barriers were compared with published measurements on 249 pairs, whatever face was measured and with a pair's two barriers related by its measured gap, and were 0.45 eV off for electrons and 0.53 for holes (root mean square), with the largest misses on wide gaps. Their differences between two substrates under one metal beat predicting none, though for electrons only narrowly without the gaps of over 5 eV, but those between two metals on one substrate didn't: they were 0.44 eV off against 0.38, though 70% of those measured at 0.2 eV or more had the right sign. The works were compared with those of 62 pairs, mostly from liquid drops on ceramics or glass and then raised by 28% (the median by which the solid metals' calculated surface energies exceed their liquids' measured surface tensions), and were 0.76 J/m² too high on average, most of all on nitrides, SiC and diamond, and their differences were worse than predicting none (1.04 against 0.54 J/m²). The dipole is unchecked. Where two metals' barriers were calculated to differ by 0.65 eV or more, the measured difference was typically a third of that, so a ranking of metals is the calculation's, and may not hold in real contacts. The 25 electron barriers that were calculated at 0.6 eV or less, with 1.5 eV or more for holes, were 0.5 eV too low on average. About a fifth of the library was added after this comparison: most of its magnets, ordered alloys and semimetals, every crystal of over 24 atoms, and those with Pr, Nd or a noble gas. Eleven electron barriers with those metals, seven of them Cr's, were then 0.77 eV off, or 0.43 without Cr on BN, which was 2.2 eV too low. Three more were stopped unfinished.", "properties": {"electron barrier": {"bar": "missed, with an error in a change of substrate of 0.63 eV, against a bar of 0.40 and 1.31 for predicting no change", "least_change_taken_as_resolved": "0.65 eV"}, "hole barrier": {"bar": "missed, with an error in a change of substrate of 0.80 eV, against a bar of 0.40 and 1.71 for predicting no change", "least_change_taken_as_resolved": "0.8 eV"}}, "failed": {"a barrier's change between two metals on one substrate": "an error of 0.44 eV, against a bar of 0.40 and 0.38 for predicting no change", "work of separation": "an error in a change of 1.04 J/m², against a bar of 0.45 and 0.54 for predicting no change"}}, "known_limit": "Against measurements of liquid metals on crystals with a gap, this method's works of separation did worse than predicting no change. They are those of ideal, clean faces, and can be many times the measured ones, above all on diamond, SiC and nitrides. Our DFT code often warns that a k-mesh, which is shifted off Γ, lacks the crystal's symmetry. For 107 bulk crystals with that warning, the HSE06 gaps were within 0.1 eV of VASP's. Its effect on the slabs is untested.", "warnings": ["Nothing tests how far the two crystals would react in time, or whether this interface could be grown. Other faces, endings or oxygen contents can give very different values."], "substrate": {"formula": "Sr3V2O8", "space_group": "R-3m", "lattice_lengths_A": [5.579, 5.579, 20.135], "face": "(0001)", "cells_in_the_ending": 1, "outer_planes_before_relaxing": "Sr, O₃ at 0.6 Å, V at 1.2 Å, SrO at 2.5 Å", "on_the_relaxed_bare_face": "each element's outermost atom lies at a depth of 0.0 Å for Sr, 0.2 Å for O and 1.0 Å for V", "hse06_gap_eV": 5.23, "r2scan_rvv10_gap_without_spin_orbit_coupling_eV": 4.06, "spin_orbit_coupling_included": true, "bare_ionisation_energy_eV": 5.37, "bare_electron_affinity_eV": 0.14}, "film": {"formula": "Zr", "space_group": "P6_3/mmc", "lattice_lengths_A": [3.236, 3.236, 5.14], "face": "(0001)", "cells_in_the_ending": 1, "outer_planes_before_relaxing": "Zr, Zr at 2.6 Å", "note": "The lattice lengths are the unstrained crystal's, and the bare levels the strained film's.", "bare_work_function_eV": 4.39}, "fit": "3 cells of Zr(0001) on 1 of Sr₃V₂O₈(0001), with [01-10] along [1-210], in 27.0 Å² and 54 atoms; the film is strained by −0.5% and −0.5% in the plane and +0.4% along its normal", "values": {"electron_barrier_eV": 0.65, "hole_barrier_eV": 4.58, "work_of_separation_J_per_m2": 1.56, "shortest_distance_across_A": 2.15, "interface_dipole_eV": 3.6}, "standard_errors": {}, "definitions": {"electron_barrier_eV": "The substrate's conduction edge less the Fermi level.", "hole_barrier_eV": "The Fermi level less the substrate's valence edge.", "work_of_separation_J_per_m2": "The energy to part the interface into two relaxed slabs, with the film still strained.", "shortest_distance_across_A": "The shortest distance between an atom of the substrate and one of the film.", "interface_dipole_eV": "How far joining raises the film's levels against the substrate's, from where a common vacuum level puts them."}, "search": ["the learned potential PET-MAD, with D3's dispersion, relaxed 32 placings, and has a work of separation of 1.93 J/m² for this one", "Sr₃V₂O₈ ends, before relaxing and in one cell of its face, in Sr, O₃ at 0.6 Å, V at 1.2 Å, SrO at 2.5 Å", "Zr ends, before relaxing and in one cell of its face, in Zr, Zr at 2.6 Å"], "other_endings": [], "bonding": "shortest distance across 2.15 Å (Zr–O, the film's atom first); contacts within 1.17 times their covalent radii and 0.7 Å of both atoms' shortest: Zr–O 22.3 per nm² at 2.15–2.41 Å, Zr–V 3.7 per nm² at 2.84 Å, Zr–Sr 3.7 per nm² at 2.93 Å", "structure": {"cell_A": [[5.579, 0.0, 0.0], [-2.789, 4.831, 0.0], [0.0, 0.0, 44.8]], "symbols": "Sr O O O V O Sr O V O O O Sr Sr O O O V O Sr O V O O O Sr Sr O O O V O Sr O V O O O Sr Zr Zr Zr Zr Zr Zr Zr Zr Zr Zr Zr Zr Zr Zr Zr", "substrate_atoms": 39, "positions_from_the_learned_potential_A": [[5.48, 0.01, 7.17], [4.23, 2.18, 7.6], [1.51, 2.73, 7.8], [2.42, 0.12, 7.41], [2.74, 1.61, 8.18], [-2.6, 4.67, 9.45], [-0.16, 3.41, 9.59], [2.88, 1.29, 9.86], [5.57, 0.0, 11.13], [1.4, 3.99, 11.66], [-1.42, 4.08, 11.8], [-0.07, 1.63, 11.62], [2.79, 1.61, 12.27], [0.0, 3.22, 13.69], [1.4, 0.81, 14.29], [4.18, 0.81, 14.29], [2.79, 3.22, 14.29], [2.79, 4.83, 14.87], [-0.0, 3.22, 16.1], [2.79, 1.61, 16.33], [2.79, 4.83, 16.57], [-0.0, 3.22, 17.8], [4.18, 2.42, 18.38], [1.4, 2.42, 18.38], [2.79, 0.0, 18.38], [2.79, 4.83, 18.98], [2.79, 1.61, 20.4], [1.34, 4.12, 21.42], [-1.4, 4.02, 20.93], [0.06, 1.64, 20.91], [-0.08, 3.19, 21.61], [2.4, 1.61, 22.84], [0.39, 0.22, 23.04], [-0.65, 2.84, 23.26], [3.33, 1.88, 24.29], [2.0, 1.08, 25.47], [4.67, 1.03, 25.42], [3.3, 3.43, 25.44], [0.58, 3.49, 25.22], [0.54, 0.24, 37.63], [-1.31, 3.46, 35.19], [0.55, 0.24, 32.59], [-1.6, 3.45, 30.01], [0.57, 0.26, 26.78], [3.33, 1.85, 37.63], [4.26, 0.24, 35.19], [3.34, 1.85, 32.59], [4.41, 0.48, 30.0], [3.37, 1.87, 27.11], [0.54, 3.46, 37.63], [1.47, 1.85, 35.19], [0.55, 3.46, 32.59], [1.63, 1.59, 29.98], [0.54, 3.46, 28.3]], "relaxed_positions_A": [[5.48, 0.01, 7.17], [4.23, 2.18, 7.6], [1.51, 2.73, 7.8], [2.42, 0.12, 7.41], [2.74, 1.61, 8.18], [-2.6, 4.67, 9.45], [-0.16, 3.41, 9.59], [2.88, 1.29, 9.86], [5.57, 0.0, 11.13], [1.4, 3.99, 11.66], [-1.42, 4.08, 11.8], [-0.07, 1.63, 11.62], [2.79, 1.61, 12.27], [0.0, 3.22, 13.69], [1.4, 0.81, 14.29], [4.18, 0.81, 14.29], [2.79, 3.22, 14.29], [2.79, 4.83, 14.87], [0.0, 3.22, 16.1], [2.79, 1.61, 16.33], [2.79, 4.83, 16.57], [0.0, 3.22, 17.8], [4.18, 2.42, 18.38], [1.4, 2.42, 18.38], [2.79, 0.0, 18.38], [2.79, 4.83, 18.98], [2.79, 1.61, 20.4], [1.33, 4.16, 21.34], [-1.4, 4.01, 20.87], [0.09, 1.65, 20.85], [-0.07, 3.2, 21.56], [2.37, 1.64, 22.82], [0.37, 0.22, 23.02], [-0.67, 2.84, 23.19], [3.31, 1.9, 24.27], [1.97, 1.12, 25.45], [4.61, 0.97, 25.25], [3.28, 3.42, 25.34], [0.53, 3.44, 25.19], [0.52, 0.21, 37.57], [-1.34, 3.43, 35.14], [0.52, 0.21, 32.53], [-1.57, 3.42, 29.94], [0.55, 0.24, 26.8], [3.31, 1.82, 37.57], [4.24, 0.21, 35.14], [3.31, 1.82, 32.53], [4.38, 0.41, 29.93], [3.35, 1.83, 27.11], [0.52, 3.43, 37.57], [1.45, 1.82, 35.14], [0.52, 3.43, 32.53], [1.61, 1.6, 29.93], [0.53, 3.43, 28.11]], "largest_force_eV_per_A": 0.051}, "run_times": ["structure search with the learned potential PET-MAD and D3 (54 atoms): 165 s on 16 vCPUs (AMD EPYC).", "r²SCAN+rVV10 potentials and edges of a bulk crystal in our DFT code (13 atoms): 11 s on 16 vCPUs (AMD EPYC).", "HSE06 band edges of a bulk crystal in our DFT code (13 atoms): 22 s on 16 vCPUs (AMD EPYC).", "r²SCAN+rVV10 relaxation of a slab in our DFT code, 3 runs (15 to 54 atoms): 19 to 233 s each on 16 vCPUs (AMD EPYC).", "r²SCAN+rVV10 single point of a slab in our DFT code, 3 runs (15 to 54 atoms): 19 to 146 s each on 16 vCPUs (AMD EPYC)."]}